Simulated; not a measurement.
{"series": "Diffusion of H along the Σ11 (113)[1-10] symmetric tilt boundary of metals", "what_changes": "the host", "about": "These values are gathered from the members' own records, and the series may have further members that aren't given here. A pair of members is compared in the methods that have both. The methods disagree on it if two put it in opposite orders, each by more than any stated margin, and it's otherwise too close to tell if one is within that margin. Signs are counted likewise. A percentage is null where the mean size is within the margin. Agreement between methods doesn't show that they're right.", "quantities": [{"quantity": "activation energy in the easiest direction, in eV", "methods_and_checks": [{"for": ["Al (fcc)", "Cu (fcc)", "Mo (bcc)", "Rh (fcc)", "Ag (fcc)", "W (bcc)", "Ir (fcc)", "Au (fcc)"], "about": "r²SCAN forms and saddles in the DFT code, from a learned potential's search, with the other methods as single points on those structures, scaled to their own lattices. They're at 0 K, with one defect in a small periodic cell. Each activation energy counts from the lowest state in its own cell, so a boundary that binds the mover can have a higher one than the crystal and still carry more. H, B, C, N and O were made to travel only as interstitials. This sort missed its lab check, of activation energies in metals. Differences between guests in one metal were off by 0.41 eV, or 148% of their measured size. Differences between metals' self-diffusion were off by 0.50 eV, or 54% of their measured size. Most guests' measurements are of the triple product, which includes segregation, and were compared with the route's top over the guest in the perfect crystal. The median of three of our higher-energy boundaries stood for a polycrystal. Each was taken in its easiest direction, though a real polycrystal needs the harder ones too."}, {"for": ["Co (fcc)", "Ni (fcc)"], "about": "Each activation energy counts from the lowest state in its own cell, so a boundary that binds the mover can have a higher one than the crystal and still carry more. H, B, C, N and O were made to travel only as interstitials. This sort missed its lab check, of activation energies in metals. Differences between guests in one metal were off by 0.41 eV, or 148% of their measured size. Differences between metals' self-diffusion were off by 0.50 eV, or 54% of their measured size. Most guests' measurements are of the triple product, which includes segregation, and were compared with the route's top over the guest in the perfect crystal. The median of three of our higher-energy boundaries stood for a polycrystal. Each was taken in its easiest direction, though a real polycrystal needs the harder ones too."}], "members": [{"member": "Al (fcc)", "r²SCAN": 0.2, "PBEsol": 0.08, "RPBE": 0.17}, {"member": "Co (fcc)"}, {"member": "Ni (fcc)"}, {"member": "Cu (fcc)", "r²SCAN": 0.29, "PBEsol": 0.34, "RPBE": 0.25}, {"member": "Mo (bcc)", "r²SCAN": 0.31, "PBEsol": 0.4, "RPBE": 0.3}, {"member": "Rh (fcc)", "r²SCAN": 0.26, "PBEsol": 0.41, "RPBE": 0.27}, {"member": "Ag (fcc)", "r²SCAN": 0.13, "PBEsol": 0.2, "RPBE": 0.09}, {"member": "W (bcc)", "r²SCAN": 0.29, "PBEsol": 0.29, "RPBE": 0.29}, {"member": "Ir (fcc)", "r²SCAN": 0.11, "PBEsol": 0.23, "RPBE": 0.15}, {"member": "Au (fcc)", "r²SCAN": 0.2, "PBEsol": 0.14, "RPBE": 0.19}]}, {"quantity": "segregation energy of the lowest state, in eV (negative where it's bound)", "methods_and_checks": [{"for": ["Al (fcc)", "Cu (fcc)", "Mo (bcc)", "Rh (fcc)", "Ag (fcc)", "W (bcc)", "Ir (fcc)", "Au (fcc)"], "about": "r²SCAN forms and saddles in the DFT code, from a learned potential's search, with the other methods as single points on those structures, scaled to their own lattices. They're at 0 K, with one defect in a small periodic cell. Each activation energy counts from the lowest state in its own cell, so a boundary that binds the mover can have a higher one than the crystal and still carry more. H, B, C, N and O were made to travel only as interstitials. This sort missed its lab check, of activation energies in metals. Differences between guests in one metal were off by 0.41 eV, or 148% of their measured size. Differences between metals' self-diffusion were off by 0.50 eV, or 54% of their measured size. Most guests' measurements are of the triple product, which includes segregation, and were compared with the route's top over the guest in the perfect crystal. The median of three of our higher-energy boundaries stood for a polycrystal. Each was taken in its easiest direction, though a real polycrystal needs the harder ones too."}, {"for": ["Co (fcc)", "Ni (fcc)"], "about": "Each activation energy counts from the lowest state in its own cell, so a boundary that binds the mover can have a higher one than the crystal and still carry more. H, B, C, N and O were made to travel only as interstitials. This sort missed its lab check, of activation energies in metals. Differences between guests in one metal were off by 0.41 eV, or 148% of their measured size. Differences between metals' self-diffusion were off by 0.50 eV, or 54% of their measured size. Most guests' measurements are of the triple product, which includes segregation, and were compared with the route's top over the guest in the perfect crystal. The median of three of our higher-energy boundaries stood for a polycrystal. Each was taken in its easiest direction, though a real polycrystal needs the harder ones too."}], "members": [{"member": "Al (fcc)", "r²SCAN": -0.25, "PBEsol": -0.15, "RPBE": -0.17}, {"member": "Co (fcc)"}, {"member": "Ni (fcc)"}, {"member": "Cu (fcc)", "r²SCAN": -0.11, "PBEsol": -0.1, "RPBE": -0.08}, {"member": "Mo (bcc)", "r²SCAN": -0.92, "PBEsol": -1.0, "RPBE": -0.86}, {"member": "Rh (fcc)", "r²SCAN": -0.17, "PBEsol": -0.18, "RPBE": -0.14}, {"member": "Ag (fcc)", "r²SCAN": -0.08, "PBEsol": -0.09, "RPBE": -0.06}, {"member": "W (bcc)", "r²SCAN": -1.11, "PBEsol": -1.15, "RPBE": -1.06}, {"member": "Ir (fcc)", "r²SCAN": -0.43, "PBEsol": -0.38, "RPBE": -0.39}, {"member": "Au (fcc)", "r²SCAN": -0.24, "PBEsol": -0.23, "RPBE": -0.21}]}, {"quantity": "activation energy in the easiest direction less the perfect crystal's, in eV", "methods_and_checks": [{"for": ["Al (fcc)", "Cu (fcc)", "Mo (bcc)", "Rh (fcc)", "Ag (fcc)", "W (bcc)", "Ir (fcc)", "Au (fcc)"], "about": "r²SCAN forms and saddles in the DFT code, from a learned potential's search, with the other methods as single points on those structures, scaled to their own lattices. They're at 0 K, with one defect in a small periodic cell. Each activation energy counts from the lowest state in its own cell, so a boundary that binds the mover can have a higher one than the crystal and still carry more. H, B, C, N and O were made to travel only as interstitials. This sort missed its lab check, of activation energies in metals. Differences between guests in one metal were off by 0.41 eV, or 148% of their measured size. Differences between metals' self-diffusion were off by 0.50 eV, or 54% of their measured size. Most guests' measurements are of the triple product, which includes segregation, and were compared with the route's top over the guest in the perfect crystal. The median of three of our higher-energy boundaries stood for a polycrystal. Each was taken in its easiest direction, though a real polycrystal needs the harder ones too."}, {"for": ["Co (fcc)", "Ni (fcc)"], "about": "Each activation energy counts from the lowest state in its own cell, so a boundary that binds the mover can have a higher one than the crystal and still carry more. H, B, C, N and O were made to travel only as interstitials. This sort missed its lab check, of activation energies in metals. Differences between guests in one metal were off by 0.41 eV, or 148% of their measured size. Differences between metals' self-diffusion were off by 0.50 eV, or 54% of their measured size. Most guests' measurements are of the triple product, which includes segregation, and were compared with the route's top over the guest in the perfect crystal. The median of three of our higher-energy boundaries stood for a polycrystal. Each was taken in its easiest direction, though a real polycrystal needs the harder ones too."}], "members": [{"member": "Al (fcc)", "r²SCAN": -0.01, "PBEsol": -0.09, "RPBE": -0.01}, {"member": "Co (fcc)"}, {"member": "Ni (fcc)"}, {"member": "Cu (fcc)", "r²SCAN": -0.07, "PBEsol": -0.06, "RPBE": -0.06}, {"member": "Mo (bcc)", "r²SCAN": 0.14, "PBEsol": 0.24, "RPBE": 0.14}, {"member": "Rh (fcc)", "r²SCAN": -0.12, "PBEsol": -0.08, "RPBE": -0.1}, {"member": "Ag (fcc)", "r²SCAN": -0.05, "PBEsol": -0.05, "RPBE": -0.05}, {"member": "W (bcc)", "r²SCAN": 0.08, "PBEsol": 0.08, "RPBE": 0.09}, {"member": "Ir (fcc)", "r²SCAN": -0.19, "PBEsol": -0.19, "RPBE": -0.16}, {"member": "Au (fcc)", "r²SCAN": 0.03, "PBEsol": 0.02, "RPBE": 0.04}]}, {"quantity": "activation energy of that mover's dilute flux in the easiest direction less the perfect crystal's, in eV (with the segregation energy counted)", "methods_and_checks": [{"for": ["Al (fcc)", "Cu (fcc)", "Mo (bcc)", "Rh (fcc)", "Ag (fcc)", "W (bcc)", "Ir (fcc)", "Au (fcc)"], "about": "r²SCAN forms and saddles in the DFT code, from a learned potential's search, with the other methods as single points on those structures, scaled to their own lattices. They're at 0 K, with one defect in a small periodic cell. Each activation energy counts from the lowest state in its own cell, so a boundary that binds the mover can have a higher one than the crystal and still carry more. H, B, C, N and O were made to travel only as interstitials. This sort missed its lab check, of activation energies in metals. Differences between guests in one metal were off by 0.41 eV, or 148% of their measured size. Differences between metals' self-diffusion were off by 0.50 eV, or 54% of their measured size. Most guests' measurements are of the triple product, which includes segregation, and were compared with the route's top over the guest in the perfect crystal. The median of three of our higher-energy boundaries stood for a polycrystal. Each was taken in its easiest direction, though a real polycrystal needs the harder ones too."}, {"for": ["Co (fcc)", "Ni (fcc)"], "about": "Each activation energy counts from the lowest state in its own cell, so a boundary that binds the mover can have a higher one than the crystal and still carry more. H, B, C, N and O were made to travel only as interstitials. This sort missed its lab check, of activation energies in metals. Differences between guests in one metal were off by 0.41 eV, or 148% of their measured size. Differences between metals' self-diffusion were off by 0.50 eV, or 54% of their measured size. Most guests' measurements are of the triple product, which includes segregation, and were compared with the route's top over the guest in the perfect crystal. The median of three of our higher-energy boundaries stood for a polycrystal. Each was taken in its easiest direction, though a real polycrystal needs the harder ones too."}], "members": [{"member": "Al (fcc)", "r²SCAN": -0.26, "PBEsol": -0.24, "RPBE": -0.18}, {"member": "Co (fcc)"}, {"member": "Ni (fcc)"}, {"member": "Cu (fcc)", "r²SCAN": -0.18, "PBEsol": -0.17, "RPBE": -0.14}, {"member": "Mo (bcc)", "r²SCAN": -0.78, "PBEsol": -0.76, "RPBE": -0.73}, {"member": "Rh (fcc)", "r²SCAN": -0.29, "PBEsol": -0.26, "RPBE": -0.24}, {"member": "Ag (fcc)", "r²SCAN": -0.14, "PBEsol": -0.14, "RPBE": -0.12}, {"member": "W (bcc)", "r²SCAN": -1.03, "PBEsol": -1.07, "RPBE": -0.98}, {"member": "Ir (fcc)", "r²SCAN": -0.62, "PBEsol": -0.57, "RPBE": -0.55}, {"member": "Au (fcc)", "r²SCAN": -0.21, "PBEsol": -0.21, "RPBE": -0.17}]}]}